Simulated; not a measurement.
{"film": "amorphous In–Ga–Zn oxide (In:Ga:Zn = 2:1:2)", "defect": "one added O", "series": "Added O atoms in amorphous In–Ga–Zn oxide (In:Ga:Zn = 2:1:2), from site to site", "method": "Plane-wave PAW DFT in our DFT code, at the one k-point (¼, ¼, ¼) and at the film's own fixed lattice. r²SCAN found the structures, with the middle of a smooth cutoff at 330 eV in the searches and then at 540 eV. HSE06, DD-PBE0 and HISS are single points at those structures, at 510 eV. DD-PBE0 has 1/ε∞ = 0.265 of exact exchange, by the film's calculated ε∞, and HISS is a double range-separated hybrid. An even number of electrons was relaxed without spin, and then tested for a lower magnetic state in r²SCAN, but in the hybrids only at a peroxide's saddles with a narrow gap. \"HSE06, relaxed\" is no single point, but has each structure converged again in HSE06. At each charge DFT relaxed starting structures about the site. Where a first round of those gave a form of the wanted sort, with an even number of electrons, a learned potential proposed more. The lowest form of that sort was taken, which needn't be the lowest in the cell. Where hops were searched, it then settled, step by step, into any lower minimum that it reaches with its charge kept, either over less than 0.2 eV or, if that minimum is no hop away, by a way no higher than its lowest hop. The film wasn't annealed about it. At −2 the added O is an oxide ion like the rest, and is taken to be the one that is left over when all O are matched to the perfect film's sites by the least movement. At 0 two O are bonded, as a peroxide. The first starts lay within about 3.5 Å of the chosen O, and were followed wherever they relaxed to. The charge −1, which has one hole within 4.2 Å of the added O, was searched from their forms. A single hole counts as trapped if two atoms have at least 0.45 of its spin in r²SCAN, by Hirshfeld's moments. r²SCAN tends to spread a hole, and to distort the film too little about it. It may find none where a hybrid would, and the hybrids' single points may bind one too weakly. That, or a missed form, would make the correlation energy U too low. So a hole was also relaxed in HSE06 directly, with the metals pushed back from one O near the defect, and the spin set there. It began from r²SCAN's lowest minimum, or from the form with no hole, and r²SCAN's starts may include its result. In \"HSE06, relaxed\", levels and comparisons between sites take the lower of the two forms, unless that hole went over 4.2 Å away. Where it's over 0.1 eV the lower, those comparisons leave out the other methods' values that involve this charge, as a film's means always do. They leave out those values in every method where HSE06's hole didn't stay at the defect, and r²SCAN's lies over 0.2 eV above one that spread or went elsewhere. A hop moves the defect by over 1.5 Å, or changes which anions are bonded to each other. It keeps its charge all the way, and in r²SCAN has a barrier back of at least 0.15 eV. Ways on which the charge leaves for a band weren't aimed at, and don't count. An oxide ion often moves by pushing on the next, so any O within 3 Å of it may make that move. But where the spare's own place moves no more than 1.5 Å, it's called a rearrangement, and isn't ranked among the ion's hops. A peroxide's paths were searched without spin, so a lower one on which its two holes part would be missed. A hop's barrier is r²SCAN's highest saddle over the start, with no zero-point energy or correction for images. Where it has several, those within 0.1 eV of that one were tested too, and some lower ones, as where its prefactor is large. So was every saddle at which a peroxide's bond is over 1.6 Å long, or shared with a third O, as the hybrids raise those. Its rate adds the waiting time over any of them that lengthens the wait by a quarter or more in some method. An untested one may still be the slowest. A rate is along that one way, and counts no time in any minimum but the start. A hop's end may fall further. A single hop may be undone, so these aren't the activation energies of diffusion. Climbing-image nudged elastic bands (NEBs) ran towards the likeliest neighbouring minima. A saddle was sought at each hump, and any that converged was relaxed down both sides, until saddles, or NEBs with no hump, joined the two ends, or a few rounds had run. The lowest hops found are given, with each sort of end in turn. Rates are from harmonic transition-state theory with quantum modes and no thermal expansion, times Skodje and Truhlar's tunnelling factor for a parabolic barrier. A prefactor is one saddle's rate divided by exp(−barrier/kT), so it includes the zero-point energy, which the barrier leaves out. Every method's rate has r²SCAN's prefactor, in which any other mode within 15 cm⁻¹ of zero counts as 15. The modes are the whole cell's, at the lower cutoff. Structures and charges are r²SCAN's. A way that was still unjoined after a few rounds of NEBs was dropped, unless those put it under every joined hop, in which case more were run. In, Ga and Zn count as bonded to O, F or N within 2.65, 2.35 and 2.5 Å, and to Cl within 0.35 more. Two anions are bonded within 2.1 Å, or 2.3 with Cl. A metal's count of O leaves out an added O₂. Its bond to O is broken or made if it passes that length by 0.15 Å on both sides.", "film's_making": "The film is modelled by 7 cubic, periodic and stoichiometric cells of 161 atoms, with no surface and no hydrogen of their own. A learned potential cooled each from a melt, at 10 K/ps from 1,900 to 700 K, at no pressure. 1 more of this film's cells was dropped for beginning to crystallise. r²SCAN relaxed the cells to zero pressure, though a cube keeps a shear stress of about 1 GPa, and aged them: it put a vacancy (neutral, and +2) or a proton at each O, or a hydride beside each metal atom, relaxed, undid that and relaxed again, and kept any form that was over 0.04 eV lower with no O–O or metal–metal bond. A wider search can still find lower ones. A sputtered or ALD film isn't made so, and its structure may differ.", "known_errors": "At 14 sites of seven such defects in two compositions, r²SCAN's search was repeated with about twice the starts and paths. Two, of F and Cl in an O's place, found lower starts and hadn't ended. Of the others' 14 lowest barriers, eight stayed within 0.05 eV, and six fell, by 3 to 23%, so a lower hop is often missed. Converged again in cells four times as large, in r²SCAN at the lower cutoff, 13 barriers moved by 0.06 eV (root mean square; 4% of their mean), and one of them by about 20%. Another, which moves 26 atoms, didn't converge there. At the same structures, 94 r²SCAN barriers, none of them O₂'s, differed in VASP by 0.05 eV (root mean square; 4% of their mean), and the oxide ion's by 9%. Against the RPA at the same structures, 131 barriers of F, Cl, N₂ and the oxide ion differed by 8% in r²SCAN, 4% in HSE06, 5% in DD-PBE0 and 14% in HISS (root mean squares, over their mean of 1.3 eV). But 31 of a peroxide were on average 5% under the RPA's in r²SCAN, and 28% over it in HSE06, 33% in DD-PBE0 and 55% in HISS. These defects' prefactors weren't tested, and nor was the harmonic approximation.", "lab_check": "We know of no measured barrier or rate that is surely this defect's, so these values are unchecked.", "cell": {"atoms": "In28 Ga14 Zn28 O91", "side_Å": 12.76, "film's_density_g/cm³": 6.03}, "site": "cell 5, site 159, an O that was chosen at random, apart from its cell's others", "charges": [{"charge": "−2", "start": {"it_is": "an oxide ion", "its_anions": [{"atom": "O", "its_metals_(and_how_many_O_each_has)": "Ga at 1.95 Å (5 O), In at 2.13 Å (5 O), In at 2.19 Å (6 O)", "Bader_charge_e": -1.31}]}, "other_charges'_lowest_forms,_with_electrons_at_the_conduction_edge": {"0": {"away_Å": 6.2, "over_this_start,_with_that_move_but_no_barrier_eV": {"r²SCAN": 1.07, "HSE06": 1.42, "DD-PBE0": 2.15, "HISS": 2.26, "HSE06, relaxed": 1.49}}, "−1": {"away_Å": 0.1, "over_this_start,_with_that_move_but_no_barrier_eV": {"r²SCAN": 0.92, "HSE06": 1.29, "DD-PBE0": 1.65, "HISS": 1.7, "HSE06, relaxed": 1.3}}}, "search": "106 relaxations at neighbouring places, 43 NEBs and 47 saddles, some of which may be the same", "hops": [{"hop": "the spare oxide ion moves on", "the_spare's_place_moves,_whichever_O_takes_it,_by_Å": 6.85, "saddles_on_the_way": 4, "film's_change": {"furthest_move": "O by 1.61 Å", "move_over_0.5_Å": "7 O, 3 Zn, 1 In and 1 Ga", "bonds_broken": "4 In–O, 2 Ga–O and 4 Zn–O", "bonds_made": "2 In–O, 2 Ga–O and 3 Zn–O"}, "saddle": {"its_unstable_mode_moves_most": "Zn", "moving_O's_metals": "Zn at 1.97 Å (4 O), In at 2.06 Å (5 O), In at 2.20 Å (6 O)", "atoms_within_3.5_Å_of_the_moving_O_xyz": "O 0.00 0.00 0.00; Zn -1.70 0.89 0.44; In 1.09 -0.12 1.74; In -0.23 -1.21 -1.82; Zn 1.28 1.50 -1.59; O 0.01 0.69 -2.69; O 0.44 -2.86 -0.42; O -0.95 2.18 1.77; O 2.16 -1.23 -1.95; O -2.95 -0.62 1.11; O 1.24 2.95 -0.33; O -0.30 -0.28 3.26; O 3.24 -0.40 0.76; O -2.29 -1.58 -1.93; Zn -1.91 -1.14 2.69; O -2.67 2.15 -0.69", "imaginary_wavenumber_cm⁻¹": 55}, "end": {"it_is": "an oxide ion", "its_anions": [{"atom": "O", "its_metals_(and_how_many_O_each_has)": "Zn at 1.98 Å (4 O), Zn at 2.00 Å (4 O), Zn at 2.08 Å (4 O), In at 2.26 Å (6 O)", "Bader_charge_e": -1.29}]}, "end_over_the_start_eV": {"r²SCAN": 0.17, "HSE06": 0.26, "DD-PBE0": 0.27, "HISS": 0.38, "HSE06, relaxed": 0.25}, "barrier_eV": {"r²SCAN": 0.32, "HSE06": 0.42, "DD-PBE0": 0.43, "HISS": 0.53, "HSE06, relaxed": 0.41}, "barrier's_range_across_methods": {"eV": 0.2, "percent_of_their_mean": 48}, "zero-point_change_eV": -0.05, "other_saddles_that_slow_it": [{"over_r²SCAN's_highest_eV": {"r²SCAN": -0.01, "HSE06": -0.03, "DD-PBE0": -0.03, "HISS": 0.01}, "imaginary_wavenumber_cm⁻¹": 70, "zero-point_change_eV": -0.05, "prefactor_THz": {"100 °C": 28.0, "250 °C": 23.0, "400 °C": 21.0}}, {"over_r²SCAN's_highest_eV": {"r²SCAN": -0.04, "HSE06": -0.07, "DD-PBE0": -0.07, "HISS": -0.06}, "imaginary_wavenumber_cm⁻¹": 61, "zero-point_change_eV": -0.04, "prefactor_THz": {"100 °C": 22.0, "250 °C": 20.0, "400 °C": 19.0}}], "rates": {"100 °C": {"prefactor_THz": 160.0, "log10_of_the_rate_per_second": {"r²SCAN": 8.9, "HSE06": 7.9, "DD-PBE0": 7.7, "HISS": 6.1, "HSE06, relaxed": 8.1}, "range_in_decades": 2.9}, "250 °C": {"prefactor_THz": 140.0, "log10_of_the_rate_per_second": {"r²SCAN": 10.1, "HSE06": 9.3, "DD-PBE0": 9.2, "HISS": 8.0, "HSE06, relaxed": 9.4}, "range_in_decades": 2.0}, "400 °C": {"prefactor_THz": 130.0, "log10_of_the_rate_per_second": {"r²SCAN": 10.7, "HSE06": 10.1, "DD-PBE0": 10.0, "HISS": 9.1, "HSE06, relaxed": 10.2}, "range_in_decades": 1.6}}, "notes": ["Its rates count the other saddles given too, while the barrier and the prefactor beside them are those of r²SCAN's highest alone. A height over it is from single points at both saddles, as the search left them, with spin tested only at a narrow gap. Relaxed HSE06 takes HSE06's."]}, {"hop": "the spare oxide ion moves on", "the_spare's_place_moves,_whichever_O_takes_it,_by_Å": 7.31, "saddles_on_the_way": 4, "film's_change": {"furthest_move": "O by 2.11 Å", "move_over_0.5_Å": "8 O and 1 In", "bonds_broken": "5 In–O, 1 Ga–O and 4 Zn–O", "bonds_made": "3 In–O, 1 Ga–O and 3 Zn–O"}, "saddle": {"its_unstable_mode_moves_most": "O", "moving_O's_metals": "Zn at 2.00 Å (4 O), Zn at 2.13 Å (4 O), In at 2.23 Å (5 O)", "atoms_within_3.5_Å_of_the_moving_O_xyz": "O 0.00 0.00 0.00; Zn 0.47 1.58 -1.14; Zn 0.07 -1.25 1.72; In -2.12 -0.70 0.07; Zn -0.04 -1.25 -2.17; In 2.62 -0.44 -0.03; O 1.61 -1.94 -1.16; O -1.05 -2.48 0.73; O 0.25 2.76 0.40; O -1.95 -0.72 -1.97; O -2.46 1.07 1.19; In -0.68 1.90 2.18; O 2.00 -1.26 1.85; O 2.41 1.08 -1.53; O -0.05 -0.08 3.22; Zn 0.63 -3.33 -0.09", "imaginary_wavenumber_cm⁻¹": 66}, "end": {"it_is": "an oxide ion", "its_anions": [{"atom": "O", "its_metals_(and_how_many_O_each_has)": "Zn at 1.96 Å (4 O), In at 2.11 Å (6 O), In at 2.19 Å (5 O), Zn at 2.49 Å (5 O)", "Bader_charge_e": -1.3}]}, "end_over_the_start_eV": {"r²SCAN": 0.19, "HSE06": 0.16, "DD-PBE0": 0.15, "HISS": 0.06, "HSE06, relaxed": 0.14}, "barrier_eV": {"r²SCAN": 0.55, "HSE06": 0.6, "DD-PBE0": 0.61, "HISS": 0.66, "HSE06, relaxed": 0.59}, "barrier's_range_across_methods": {"eV": 0.11, "percent_of_their_mean": 18}, "zero-point_change_eV": -0.05, "rates": {"100 °C": {"prefactor_THz": 110.0, "log10_of_the_rate_per_second": {"r²SCAN": 6.6, "HSE06": 5.9, "DD-PBE0": 5.8, "HISS": 5.2, "HSE06, relaxed": 6.0}, "range_in_decades": 1.5}, "250 °C": {"prefactor_THz": 100.0, "log10_of_the_rate_per_second": {"r²SCAN": 8.7, "HSE06": 8.2, "DD-PBE0": 8.1, "HISS": 7.7, "HSE06, relaxed": 8.3}, "range_in_decades": 1.0}, "400 °C": {"prefactor_THz": 96.0, "log10_of_the_rate_per_second": {"r²SCAN": 9.9, "HSE06": 9.5, "DD-PBE0": 9.4, "HISS": 9.1, "HSE06, relaxed": 9.5}, "range_in_decades": 0.8}}}], "barriers_of_the_other_hops_that_were_found,_in_r²SCAN_at_the_lower_cutoff_eV": [0.74, 1.15, 1.18, 1.49], "notes": ["While its hops were searched, it settled 0.18 eV under the first search's lowest form, in r²SCAN, and they start from there."]}, {"charge": "0", "start": {"it_is": "a peroxide ion", "bonds": ["O–O at 1.488 Å"], "its_anions": [{"atom": "O", "its_metals_(and_how_many_O_each_has)": "Zn at 1.94 Å (4 O), Zn at 1.95 Å (4 O)", "Bader_charge_e": -0.68}, {"atom": "O", "its_metals_(and_how_many_O_each_has)": "Ga at 1.90 Å (4 O), Zn at 2.10 Å (5 O)", "Bader_charge_e": -0.72}]}, "other_charges'_lowest_forms,_with_electrons_at_the_conduction_edge": {"−1": {"away_Å": 6.2, "over_this_start,_with_that_move_but_no_barrier_eV": {"r²SCAN": -0.15, "HSE06": -0.13, "DD-PBE0": -0.5, "HISS": -0.56, "HSE06, relaxed": -0.18}}, "−2": {"away_Å": 6.2, "over_this_start,_with_that_move_but_no_barrier_eV": {"r²SCAN": -1.07, "HSE06": -1.42, "DD-PBE0": -2.15, "HISS": -2.26, "HSE06, relaxed": -1.49}}}, "search": "36 relaxations at neighbouring places, 17 NEBs and 21 saddles, some of which may be the same", "hops": [{"hop": "the O–O bond passes to another pair of O", "saddles_on_the_way": 1, "film's_change": {"furthest_move": "O by 1.58 Å", "move_over_0.5_Å": "2 O", "bonds_broken": "1 Zn–O", "bonds_made": "1 Ga–O and 2 Zn–O"}, "saddle": {"its_unstable_mode_moves_most": "O", "bonds": ["O–O at 1.773 Å", "O–O at 2.091 Å"], "its_anions": [{"atom": "O", "its_metals_(and_how_many_O_each_has)": "Zn at 1.97 Å (5 O), Zn at 2.00 Å (4 O), In at 2.10 Å (5 O)", "Bader_charge_e": -0.94}, {"atom": "O", "its_metals_(and_how_many_O_each_has)": "Zn at 1.93 Å (4 O), Zn at 1.95 Å (4 O), Zn at 2.10 Å (5 O)", "Bader_charge_e": -1.09}, {"atom": "O", "its_metals_(and_how_many_O_each_has)": "Ga at 1.89 Å (4 O), Zn at 2.19 Å (5 O), Zn at 2.20 Å (5 O)", "Bader_charge_e": -0.69}], "moving_O's_metals": "Ga at 1.89 Å (4 O), Zn at 2.19 Å (5 O), Zn at 2.20 Å (5 O)", "atoms_within_3.5_Å_of_the_moving_O_xyz": "O 0.00 0.00 0.00; O 0.51 -1.70 -0.05; Ga -1.46 0.22 -1.18; O -0.26 2.07 0.09; Zn 0.49 -1.11 1.82; Zn 1.70 1.38 -0.20; O -0.58 -0.05 -2.82; O 2.49 0.03 -1.45; Zn -0.13 2.04 2.04; O -0.46 0.25 2.92; O -2.84 -0.90 -0.73; Zn 2.28 -1.84 -0.97; O 1.86 1.80 1.77; O -2.69 1.23 1.48; Zn 1.51 0.40 -3.09; In -0.60 -3.33 -0.78; O -2.38 1.65 -1.95", "imaginary_wavenumber_cm⁻¹": 255}, "end": {"it_is": "a peroxide ion", "bonds": ["O–O at 1.482 Å"], "its_anions": [{"atom": "O", "its_metals_(and_how_many_O_each_has)": "Zn at 1.99 Å (4 O), In at 2.08 Å (5 O), Zn at 2.26 Å (5 O)", "Bader_charge_e": -0.74}, {"atom": "O", "its_metals_(and_how_many_O_each_has)": "Zn at 1.95 Å (5 O), Ga at 2.04 Å (5 O), Zn at 2.41 Å (5 O)", "Bader_charge_e": -0.69}]}, "end_over_the_start_eV": {"r²SCAN": 0.76, "HSE06": 0.78, "DD-PBE0": 0.79, "HISS": 0.87, "HSE06, relaxed": 0.77}, "barrier_eV": {"r²SCAN": 1.15, "HSE06": 1.52, "DD-PBE0": 1.57, "HISS": 1.86, "HSE06, relaxed": 1.53}, "barrier's_range_across_methods": {"eV": 0.72, "percent_of_their_mean": 47}, "zero-point_change_eV": -0.06, "rates": {"100 °C": {"prefactor_THz": 50.0, "log10_of_the_rate_per_second": {"r²SCAN": -1.8, "HSE06": -6.8, "DD-PBE0": -7.5, "HISS": -11.5, "HSE06, relaxed": -7.0}, "range_in_decades": 9.7}, "250 °C": {"prefactor_THz": 40.0, "log10_of_the_rate_per_second": {"r²SCAN": 2.5, "HSE06": -1.1, "DD-PBE0": -1.5, "HISS": -4.4, "HSE06, relaxed": -1.2}, "range_in_decades": 6.9}, "400 °C": {"prefactor_THz": 36.0, "log10_of_the_rate_per_second": {"r²SCAN": 5.0, "HSE06": 2.2, "DD-PBE0": 1.8, "HISS": -0.4, "HSE06, relaxed": 2.1}, "range_in_decades": 5.4}}}], "barriers_of_the_other_hops_that_were_found,_in_r²SCAN_at_the_lower_cutoff_eV": [1.71, 1.88, 2.01, 2.08], "notes": ["In r²SCAN, HSE06, DD-PBE0, HISS and relaxed HSE06, another charge's lowest form lies under the top of every hop that was found, so it may sooner change its charge in a film that has free electrons. Doing so in place may take more."]}], "note_on_the_runs": "A run of rough relaxations has up to four, with the time of all and the steps of the longest.", "run_times": ["rough r²SCAN relaxations of a search, in our DFT code, 39 runs (162 atoms): 254 to 2,602 s each on 4 vCPUs (AMD EPYC, AMD EPYC 9755, Intel Xeon).", "rough r²SCAN bands, with their saddles and descents, in our DFT code, 60 runs (162 atoms): 198 to 4,428 s each on 4 vCPUs (AMD EPYC, AMD EPYC 9755, Intel Xeon).", "r²SCAN saddle search and single point, in our DFT code, 3 runs (162 atoms): 366 to 827 s each on 8 vCPUs (AMD EPYC 9755, Intel Xeon).", "single points in HSE06, DD-PBE0, HISS, with the search for lower states, in our DFT code, 6 runs (162 atoms): 37 to 55 s each on one H100.", "HSE06 saddle search and single point, in our DFT code, 3 runs (162 atoms): 34 to 44 s each on one H100.", "r²SCAN relaxation and single point, in our DFT code, 3 runs (162 atoms): 240 to 258 s each on 8 vCPUs (AMD EPYC 9755, Intel Xeon).", "HSE06 relaxation and single point, in our DFT code, 3 runs (162 atoms): 21 to 29 s each on one H100.", "the whole cell's rough r²SCAN force constants, by finite differences, in our DFT code, 8 runs (162 atoms): 167 to 225 s each on one H100.", "single points in r²SCAN, HSE06, DD-PBE0, HISS, with the search for lower states, in our DFT code, 4 runs (162 atoms): 47 to 60 s each on one H100."]}